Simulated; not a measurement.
{"series": "The 180° wall on (10-10), the zigzag inversion boundary IDB*, in GaN alloyed with Sc, in arrangement 2", "what_changes": "the share of its Ga that is replaced", "about": "These values are gathered from the members' own records, and the series may have further members that aren't given here. A pair of members is compared in the methods that have both. The methods disagree on it if two put it in opposite orders, each by more than any stated margin, and it's otherwise too close to tell if one is within that margin. Signs are counted likewise. A percentage is null where the mean size is within the margin. Agreement between methods doesn't show that they're right.", "quantities": [{"quantity": "the wall's energy, in mJ/m²", "methods_and_checks": ["Plane-wave PAW DFT at 0 K in the DFT code. The structures are r²SCAN+rVV10's, and the other methods are single points on those, scaled to their own lattices. No directly measured wall energy was found to check these against."], "members": [{"member": "6.5%", "r²SCAN+rVV10": 296.0, "r²SCAN": 278.0, "PBEsol": 275.0, "LDA": 298.0, "HSE06": 268.0}, {"member": "13.0%", "r²SCAN+rVV10": 277.0, "r²SCAN": 259.0, "PBEsol": 255.0, "LDA": 278.0, "HSE06": 250.0}, {"member": "18.5%", "r²SCAN+rVV10": 252.0, "r²SCAN": 236.0, "PBEsol": 232.0, "LDA": 253.0, "HSE06": 227.0}, {"member": "25.0%", "r²SCAN+rVV10": 219.0, "r²SCAN": 206.0, "PBEsol": 200.0, "LDA": 216.0, "HSE06": 197.0}, {"member": "31.5%", "r²SCAN+rVV10": 201.0, "r²SCAN": 188.0, "PBEsol": 182.0, "LDA": 197.0, "HSE06": 181.0}, {"member": "37.0%", "r²SCAN+rVV10": 182.0, "r²SCAN": 172.0, "PBEsol": 166.0, "LDA": 179.0, "HSE06": 166.0}, {"member": "43.5%", "r²SCAN+rVV10": 159.0, "r²SCAN": 150.0, "PBEsol": 145.0, "LDA": 156.0, "HSE06": 145.0}, {"member": "50.0%", "r²SCAN+rVV10": 133.0, "r²SCAN": 127.0, "PBEsol": 123.0, "LDA": 130.0, "HSE06": 123.0}], "agreement": {"margin": 10.0, "all methods": {"on_each_member's_sign": {"agree": 8, "disagree": 0}, "on_each_pair's_order": {"agree": 28, "disagree": 0}}, "r²SCAN against r²SCAN+rVV10": {"on_each_member's_sign": {"agree": 8, "disagree": 0}, "on_each_pair's_order": {"agree": 28, "disagree": 0}, "mean_difference": -12.9, "mean_absolute_difference_as_percent_of_the_mean_size": 6.0, "mean_absolute_difference_in_changes_between_members_as_percent_of_their_mean_size": 7.5}, "PBEsol against r²SCAN+rVV10": {"on_each_member's_sign": {"agree": 8, "disagree": 0}, "on_each_pair's_order": {"agree": 28, "disagree": 0}, "mean_difference": -17.6, "mean_absolute_difference_as_percent_of_the_mean_size": 8.2, "mean_absolute_difference_in_changes_between_members_as_percent_of_their_mean_size": 6.7}, "LDA against r²SCAN+rVV10": {"on_each_member's_sign": {"agree": 8, "disagree": 0}, "on_each_pair's_order": {"agree": 28, "disagree": 0}, "mean_difference": -1.5, "mean_absolute_difference_as_percent_of_the_mean_size": 1.2, "mean_absolute_difference_in_changes_between_members_as_percent_of_their_mean_size": 3.8}, "HSE06 against r²SCAN+rVV10": {"on_each_member's_sign": {"agree": 8, "disagree": 0}, "on_each_pair's_order": {"agree": 28, "disagree": 0}, "mean_difference": -20.2, "mean_absolute_difference_as_percent_of_the_mean_size": 9.4, "mean_absolute_difference_in_changes_between_members_as_percent_of_their_mean_size": 11.2}}}, {"quantity": "the mean barrier to one step of the wall, in mJ/m²", "methods_and_checks": ["Plane-wave PAW DFT at 0 K in the DFT code. The structures are r²SCAN+rVV10's, and the other methods are single points on those, scaled to their own lattices. These barriers are for a periodic cell, and none has been checked against a measurement. In AlN eight defects' effects on one changed by 100% of their mean size, on average, in a cell of twice the area. The wall was held flat, so that all the rows of atoms in one plane reverse together. A wall that moves row by row meets lower barriers."], "members": [{"member": "6.5%", "r²SCAN+rVV10": 538.0, "r²SCAN": 533.0, "PBEsol": 511.0, "LDA": 546.0, "HSE06": 534.0}, {"member": "13.0%", "r²SCAN+rVV10": 451.0, "r²SCAN": 447.0, "PBEsol": 427.0, "LDA": 456.0, "HSE06": 448.0}, {"member": "18.5%", "r²SCAN+rVV10": 430.0, "r²SCAN": 426.0, "PBEsol": 403.0, "LDA": 429.0, "HSE06": 427.0}, {"member": "25.0%", "r²SCAN+rVV10": 368.0, "r²SCAN": 365.0, "PBEsol": 344.0, "LDA": 366.0, "HSE06": 367.0}, {"member": "31.5%", "r²SCAN+rVV10": 350.0, "r²SCAN": 347.0, "PBEsol": 323.0, "LDA": 344.0, "HSE06": 347.0}, {"member": "37.0%", "r²SCAN+rVV10": 330.0, "r²SCAN": 328.0, "PBEsol": 304.0, "LDA": 326.0, "HSE06": 328.0}, {"member": "43.5%", "r²SCAN+rVV10": 291.0, "r²SCAN": 290.0, "PBEsol": 266.0, "LDA": 284.0, "HSE06": 289.0}, {"member": "50.0%", "r²SCAN+rVV10": 218.0, "r²SCAN": 218.0, "PBEsol": 201.0, "LDA": 215.0, "HSE06": 216.0}], "agreement": {"margin": 10.0, "all methods": {"on_each_member's_sign": {"agree": 8, "disagree": 0}, "on_each_pair's_order": {"agree": 28, "disagree": 0}}, "r²SCAN against r²SCAN+rVV10": {"on_each_member's_sign": {"agree": 8, "disagree": 0}, "on_each_pair's_order": {"agree": 28, "disagree": 0}, "mean_difference": -2.75, "mean_absolute_difference_as_percent_of_the_mean_size": 0.7, "mean_absolute_difference_in_changes_between_members_as_percent_of_their_mean_size": 1.7}, "PBEsol against r²SCAN+rVV10": {"on_each_member's_sign": {"agree": 8, "disagree": 0}, "on_each_pair's_order": {"agree": 28, "disagree": 0}, "mean_difference": -24.6, "mean_absolute_difference_as_percent_of_the_mean_size": 6.6, "mean_absolute_difference_in_changes_between_members_as_percent_of_their_mean_size": 2.8}, "LDA against r²SCAN+rVV10": {"on_each_member's_sign": {"agree": 8, "disagree": 0}, "on_each_pair's_order": {"agree": 28, "disagree": 0}, "mean_difference": -1.25, "mean_absolute_difference_as_percent_of_the_mean_size": 1.2, "mean_absolute_difference_in_changes_between_members_as_percent_of_their_mean_size": 5.1}, "HSE06 against r²SCAN+rVV10": {"on_each_member's_sign": {"agree": 8, "disagree": 0}, "on_each_pair's_order": {"agree": 28, "disagree": 0}, "mean_difference": -2.5, "mean_absolute_difference_as_percent_of_the_mean_size": 0.7, "mean_absolute_difference_in_changes_between_members_as_percent_of_their_mean_size": 0.9}}}]}